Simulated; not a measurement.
{"property": "segregation of a dopant, solute or vacancy to a planar fault", "host": "CdS", "host_structure": "wurtzite", "fault": "I2 stacking fault on (0 0 0 1)", "guest": "P on a site of S, at a charge of −1", "series": ["Guests on sites of S at the I2 stacking fault on (0 0 0 1) in wurtzite CdS"], "definition": "A segregation energy is that of the cell with the guest at a site, less that with it at the reference, 13.1 Å from the fault's middle. A negative one means that the fault binds the guest. The cell has a uniform background of opposite charge, and no free carriers. The record is for this charge alone, which needn't be the stable one. The fault is polar: in r²SCAN an electron's potential energy steps by −0.079 eV across it, as the height rises towards the cation face. So a negative guest lies 0.079 eV higher anywhere below the fault, until free carriers screen the step. Its energies are shifted to count from the crystal on the other side, with the repeated cell's own field taken out. Every method takes r²SCAN's step, so they agree more than they otherwise would.", "method": "r²SCAN, with plane waves and PAW, in a fixed periodic cell of 192 sites, in which the faults lie 27 Å apart and the guest 14.4 Å from its images. The learned potential PET-MAD, which knows no charge, relaxed 20 starts, with the guest or its neighbours pushed off each site. r²SCAN relaxed every atom, from each ideal site, shaken and without symmetry. The plane waves faded out smoothly about a cutoff of 390 eV, with Gaussian smearing of 0.01 eV, and energies are taken to zero width. The k-mesh was 2×2×1, shifted off Γ. The DFT code's search for lower electronic states ran on each final structure, and included magnetic ones. HSE06 and PBEsol repeated the main sites as single points on r²SCAN's structures, at 300 and 300 eV. The structures were scaled by 0.991 for PBEsol, which brings the pure host to that functional's own volume. There is no spin–orbit coupling, and no vibration or temperature. Neighbours are listed out to 3.10 Å, or to 1.22 times the nearest one's distance if that is more.", "known_errors": "No segregation energy has been checked against a measurement. Wider or longer cells moved ten guests' energies by 0.003 eV (3%) on average, and at most by 0.019. A search with about three times the starts, and harder shakes, changed one of 32 cases drawn at random by over 0.01 eV: an interstitial H, by 0.08. None of those guests had a lone pair.", "segregation_energy_on_the_site_nearest_the_fault's_middle_eV": {"r2SCAN": 0.023, "HSE06": 0.025, "PBEsol": 0.022}, "agreement": "The methods agree on the sign. They span 0.003, or 13% of their mean size.", "lowest_site_near_the_fault": {"height_ang": 2.97, "segregation_energy_eV": {"r2SCAN": -0.004, "HSE06": -0.004, "PBEsol": -0.002}}, "sites": [{"height_ang": -0.42, "segregation_energy_eV": {"r2SCAN": 0.023, "HSE06": 0.025, "PBEsol": 0.022}, "r2SCAN": {"without_the_guest": {"stacking": "cubic", "neighbours_ang": "3 Cd at 2.545, 1 Cd at 2.550", "bader_charge_e": -0.94}, "neighbours_ang": "4 Cd at 2.465", "move_off_the_site_ang": 0.01, "bader_charge_e": -0.86, "gap_on_a_mesh_that_misses_the_band_edges_eV": 1.69}}, {"height_ang": 2.97, "segregation_energy_eV": {"r2SCAN": -0.004, "HSE06": -0.004, "PBEsol": -0.002}, "r2SCAN": {"without_the_guest": {"stacking": "cubic", "neighbours_ang": "4 Cd at 2.547", "bader_charge_e": -0.94}, "neighbours_ang": "4 Cd at 2.466", "move_off_the_site_ang": 0.0, "bader_charge_e": -0.86, "gap_on_a_mesh_that_misses_the_band_edges_eV": 1.71}}, {"height_ang": -3.8, "segregation_energy_eV": {"r2SCAN": 0.066}, "r2SCAN": {"without_the_guest": {"stacking": "hexagonal", "neighbours_ang": "3 Cd at 2.544, 1 Cd at 2.549", "bader_charge_e": -0.94}, "neighbours_ang": "4 Cd at 2.465", "move_off_the_site_ang": 0.01, "bader_charge_e": -0.86, "gap_on_a_mesh_that_misses_the_band_edges_eV": 1.64}}, {"height_ang": -10.57, "segregation_energy_eV": {"r2SCAN": 0.079}, "r2SCAN": {"without_the_guest": {"stacking": "hexagonal", "neighbours_ang": "4 Cd at 2.546", "bader_charge_e": -0.95}, "neighbours_ang": "4 Cd at 2.465", "move_off_the_site_ang": 0.01, "bader_charge_e": -0.87, "gap_on_a_mesh_that_misses_the_band_edges_eV": 1.61}}, {"height_ang": 13.12, "role": "the reference", "stands_at_eV": 0.0, "r2SCAN": {"without_the_guest": {"stacking": "hexagonal", "neighbours_ang": "4 Cd at 2.546", "bader_charge_e": -0.95}, "neighbours_ang": "4 Cd at 2.465", "move_off_the_site_ang": 0.01, "bader_charge_e": -0.87, "gap_on_a_mesh_that_misses_the_band_edges_eV": 1.63}}], "clean_fault_r2SCAN": {"energy_mJ_per_m2": 12.5, "expansion_along_the_normal_ang": 0.011, "volume_for_each_site_ang3": 25.41}, "perfect_crystal_r2SCAN": {"space_group": "P6_3mc (186)", "unstrained_cell_to_which_the_indices_refer": {"a_ang": 4.164, "b_ang": 4.164, "c_ang": 6.765, "alpha": 90.0, "beta": 90.0, "gamma": 120.0}, "bulk_modulus_at_fixed_shape_and_sites_GPa": 60, "unstrained_gap_eV": 1.64}, "structures_r2SCAN": {"about": "The atoms are those nearest the guest, in Å from it, with z along the fault's normal.", "cell_ang": [[12.492, -7.212, 0.0], [0.0, 14.424, 0.0], [-2.082, -1.202, 27.071]], "at_a_height_of_-0.42_ang": ["P 0.000 0.000 0.000", "Cd 2.017 1.165 0.804", "Cd 0.000 -2.329 0.804", "Cd -2.017 1.164 0.804", "Cd 0.000 0.000 -2.467", "S 2.111 1.218 3.401", "S 2.086 -1.205 -3.423", "S 0.000 -2.438 3.402", "S -2.111 1.218 3.402", "S -2.086 -1.205 -3.423", "S 0.000 2.409 -3.423", "S 2.112 3.622 0.007", "S 4.193 0.018 0.007", "S -2.081 -3.640 0.007", "S 2.080 -3.640 0.007", "S -4.193 0.018 0.007", "S -2.112 3.622 0.007"], "at_the_reference": ["P 0.000 0.000 0.000", "Cd -2.016 -1.164 0.807", "Cd 0.000 2.328 0.807", "Cd 2.017 -1.164 0.807", "Cd 0.000 0.000 -2.468", "Cd 0.000 0.000 4.147", "S -2.104 -1.215 3.401", "S 0.000 2.429 3.401", "S 2.104 -1.215 3.401", "S 2.077 3.642 0.006", "S 4.192 -0.022 0.006", "S -2.084 -1.203 -3.433", "S 2.084 -1.203 -3.433", "S -2.115 -3.620 0.006", "S 2.115 -3.619 0.006", "S 0.000 2.406 -3.433", "S -4.192 -0.022 0.006", "S -2.077 3.641 0.006"]}, "run_times": ["r²SCAN relaxation of the perfect crystal, in the DFT code (4 atoms): 13 s on 8 vCPUs (AMD EPYC).", "r²SCAN relaxation of a fault, with single points of it and of the perfect crystal, in the DFT code, 2 runs (16 to 28 atoms): 48 to 84 s each on 16 vCPUs (AMD EPYC).", "a search of a guest's sites and forms on the learned potential PET-MAD (192 atoms): 116 s on 16 vCPUs (AMD EPYC).", "r²SCAN runs of the wide cell without a guest, in the DFT code, 2 runs (192 atoms): 41 to 212 s each on 16 vCPUs (Intel Xeon).", "r²SCAN relaxation and single point of a guest at one site, in the DFT code, 5 runs (192 atoms): 492 to 1,518 s each on 16 vCPUs (AMD EPYC, Intel Xeon).", "HSE06 single points on r²SCAN's structures, in the DFT code (192 atoms): 3,017 s on 32 vCPUs (AMD EPYC 9755).", "PBEsol search for the perfect crystal's volume, in the DFT code (4 atoms): 5 s on 8 vCPUs (AMD EPYC).", "PBEsol single points on r²SCAN's structures, in the DFT code, 3 runs (192 atoms): 233 to 411 s each on 16 vCPUs (Intel Xeon)."]}